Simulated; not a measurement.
{"formula": "Ba8As5Se", "space_group": "I-4", "property": "plasma frequency and Fermi velocity", "method": {"name": "r²SCAN+rVV10", "program": "The DFT code and BoltzTraP2 26.3.1", "known_error": "In our tests on 28 metals, its plasma frequencies missed the measured ones by 13% in the median and were mostly too high, most of all in the magnets Fe and FeSn, at 1.7 and 2.6 times the measured."}, "notes": ["BoltzTraP2 interpolated the bands from 186 irreducible k-points. The sums over the Fermi surface are at 300 K, without spin–orbit coupling. The plasma frequency is Drude's, unscreened. All electrons are taken to have one mean free path λ, which isn't calculated. Correlations that make electrons heavier are left out."], "values": {"plasma_frequency_eV": 1.21, "rms_fermi_velocity_1e5_m_per_s": 1.46, "resistivity_times_mean_free_path_1e-16_ohm_m2": 57.3, "lowest_plasma_frequency_eV": 1.18, "highest_plasma_frequency_eV": 1.27, "resistivity_times_mean_free_path_along_best_axis_1e-16_ohm_m2": 49.9, "resistivity_times_mean_free_path_along_worst_axis_1e-16_ohm_m2": 61.9}, "structure": {"cell": {"a": 9.918, "c": 9.891}, "sites": [["Ba", "8g", 0.0712, 0.1786, 0.3052], ["Ba", "8g", 0.0695, 0.3188, 0.9425], ["As", "2a", 0, 0, 0], ["As", "8g", 0.1265, 0.2486, 0.624], ["Se", "2c", 0, 0.5, 0.25]], "relaxed_in": "r²SCAN+rVV10", "starting_structure": "a guess, made by putting other elements into another crystal's structure, and relaxing or resizing it with learned potentials"}, "ground_state": {"method": "r²SCAN+rVV10", "program": "dft", "energy_above_hull_meV_per_atom": 0, "magnetic_order": "none"}, "notes_on_the_results": {"notes": ["The plasma frequency is 1.18 eV in the ab plane and 1.27 along c, with a root mean square of 1.21. On their own k-mesh, these sums have 0.90 states per eV and atom at the Fermi level.", "The resistivity times λ is 61.9 × 10⁻¹⁶ Ω m² in the ab plane and 49.9 along c, with a harmonic mean of 57.3.", "The remaining notes are on the crystal's structure and ground state.", "The ground state's Fermi level lies about 0.2 eV below a gap of about 1.4 eV, with 1 hole between them for every 14 atoms."]}, "run_times": {"this_property": ["r²SCAN+rVV10 single point with band energies, 5 runs (14 atoms, 96 k-points): from 16 s (bands at 32 k-points) to 74 s (bands at 320 k-points) on 16 vCPUs (AMD EPYC), summing to 3.9 min.", "BoltzTraP2, band interpolation and Boltzmann transport, 3 runs (14 atoms, 7 bands): from 2 s (32 irreducible k-points) to 3 s (186 irreducible k-points) on 4 vCPUs (Intel Xeon), summing to 8 s.", "Together these used 63 vCPU-minutes."]}}